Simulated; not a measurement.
{"series": "Adsorption of trimethylsilyl compounds, Me3SiX, on TiN(111), with a full layer of NH in the places of the next N", "what_changes": "the group X", "about": "These values are gathered from the members' own records, and the series may have further members that aren't given here. A pair of members is compared in the methods that have both. The methods disagree on it if two put it in opposite orders, each by more than any stated margin, and it's otherwise too close to tell if one is within that margin. Signs are counted likewise. A percentage is null where the mean size is within the margin. Agreement between methods doesn't show that they're right.", "quantities": [{"quantity": "adsorption energy, in eV", "methods_and_checks": ["Plane-wave PAW DFT, with one adsorbate in a periodic slab's cell. A learned potential proposed the poses, r²SCAN+rVV10 relaxed the best, and the other functionals took its lowest structure, which they relaxed again on metals and left as it was elsewhere, so another form may be lower in them. Each value is for the lowest structure found in which the adsorbate stays whole, counted from the clean slab and the free adsorbate, and is negative for binding. A member that reacted in every start, or in effect in its lowest structure, is missing. Reactions weren't searched for and no barrier was calculated, so a member with no remark on a lower product may be only metastable too. Members can also differ in their cell, as each one's coverage shows, and unlike surfaces in their slab's thickness and in how fully they're ended."], "members": [{"member": "SiHMe3", "note": "1.1 per nm²; no bond to the surface; its class is unchecked against measurements", "r²SCAN+rVV10": -0.45, "rev-vdW-DF2": -0.39, "vdW-DF2": -0.41}, {"member": "SiMe4", "note": "1.1 per nm²; no bond to the surface; its class is unchecked against measurements", "r²SCAN+rVV10": -0.46, "rev-vdW-DF2": -0.4, "vdW-DF2": -0.42}, {"member": "SiMe3F", "note": "1.1 per nm²; no bond to the surface; its class is unchecked against measurements", "r²SCAN+rVV10": -0.44, "rev-vdW-DF2": -0.38, "vdW-DF2": -0.4}, {"member": "SiMe3Cl", "note": "1.1 per nm²; no bond to the surface; its class is unchecked against measurements", "r²SCAN+rVV10": -0.48, "rev-vdW-DF2": -0.42, "vdW-DF2": -0.44}, {"member": "SiMe3(OH)", "note": "1.1 per nm²; hydrogen-bonded; its class is unchecked against measurements", "r²SCAN+rVV10": -0.65, "rev-vdW-DF2": -0.55, "vdW-DF2": -0.51}, {"member": "SiMe3(OMe)", "note": "1.1 per nm²; no bond to the surface; its class is unchecked against measurements", "r²SCAN+rVV10": -0.54, "rev-vdW-DF2": -0.46, "vdW-DF2": -0.49}, {"member": "SiMe3(OEt)", "note": "1.1 per nm²; no bond to the surface; its class is unchecked against measurements", "r²SCAN+rVV10": -0.61, "rev-vdW-DF2": -0.53, "vdW-DF2": -0.56}, {"member": "SiMe3(NMe2)", "note": "1.1 per nm²; hydrogen-bonded; its class is unchecked against measurements", "r²SCAN+rVV10": -0.66, "rev-vdW-DF2": -0.59, "vdW-DF2": -0.6}, {"member": "SiMe3(NEt2)", "note": "1.1 per nm²; no bond to the surface; its class is unchecked against measurements", "r²SCAN+rVV10": -0.71, "rev-vdW-DF2": -0.62, "vdW-DF2": -0.64}, {"member": "SiMe3(NC4H8)", "note": "1.1 per nm²; hydrogen-bonded; its class is unchecked against measurements", "r²SCAN+rVV10": -0.77, "rev-vdW-DF2": -0.68, "vdW-DF2": -0.69}, {"member": "SiMe3(NHSiMe3)", "note": "0.7 per nm²; no bond to the surface; its class is unchecked against measurements", "r²SCAN+rVV10": -0.73, "rev-vdW-DF2": -0.61, "vdW-DF2": -0.63}], "agreement": {"margin": 0.05, "all methods": {"on_each_member's_sign": {"agree": 11, "disagree": 0}, "on_each_pair's_order": {"agree": 39, "disagree": 0, "too_close_to_tell": 16}}, "rev-vdW-DF2 against r²SCAN+rVV10": {"on_each_member's_sign": {"agree": 11, "disagree": 0}, "on_each_pair's_order": {"agree": 41, "disagree": 0, "too_close_to_tell": 14}, "mean_difference": 0.0791, "mean_absolute_difference_as_percent_of_the_mean_size": 13.4, "mean_absolute_difference_in_changes_between_members_as_percent_of_their_mean_size": 15.5}, "vdW-DF2 against r²SCAN+rVV10": {"on_each_member's_sign": {"agree": 11, "disagree": 0}, "on_each_pair's_order": {"agree": 39, "disagree": 0, "too_close_to_tell": 16}, "mean_difference": 0.0645, "mean_absolute_difference_as_percent_of_the_mean_size": 10.9, "mean_absolute_difference_in_changes_between_members_as_percent_of_their_mean_size": 23.3}}}]}